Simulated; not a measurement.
{"series": "Adsorption of the β-diketones on amorphous SiO₂ with 4.1 Si–CH₃ per nm²", "what_changes": "the end groups", "about": "These values are gathered from the members' own records, and the series may have further members that aren't given here. A pair of members is compared in the methods that have both. The methods disagree on it if two put it in opposite orders, each by more than any stated margin, and it's otherwise too close to tell if one is within that margin. Signs are counted likewise. A percentage is null where the mean size is within the margin. Agreement between methods doesn't show that they're right.", "quantities": [{"quantity": "adsorption energy, in eV", "methods_and_checks": ["Plane-wave PAW DFT, with one adsorbate in a periodic slab's cell. A learned potential proposed the poses, r²SCAN+rVV10 relaxed the best, and the other functionals took its lowest structure, which they relaxed again on metals and left as it was elsewhere, so another form may be lower in them. Each value is for the lowest structure found in which the adsorbate stays whole, counted from the clean slab and the free adsorbate, and is negative for binding. A member that reacted in every start, or in effect in its lowest structure, is missing. Reactions weren't searched for and no barrier was calculated, so a member with no remark on a lower product may be only metastable too. Members can also differ in their cell, as each one's coverage shows, and unlike surfaces in their slab's thickness and in how fully they're ended."], "members": [{"member": "Hacac", "note": "0.7 per nm²; no bond to the surface, reaching below the outermost atoms; the search also met a lower product of a reaction, at -1.43 eV in r²SCAN+rVV10; its class is unchecked against measurements", "r²SCAN+rVV10": -0.69, "rev-vdW-DF2": -0.55, "RPBE-D3": -0.54, "HSE06-D3": -0.7, "ωB97M-V": -0.79}, {"member": "Hhfac", "note": "0.7 per nm²; no bond to the surface, reaching below the outermost atoms; the search also met a lower product of a reaction, at -1.58 eV in r²SCAN+rVV10; its class is unchecked against measurements", "r²SCAN+rVV10": -0.72, "rev-vdW-DF2": -0.5, "RPBE-D3": -0.33, "HSE06-D3": -0.55, "ωB97M-V": -0.78}, {"member": "Hthd", "note": "0.3 per nm²; no bond to the surface, reaching below the outermost atoms; the search also met a lower product of a reaction, at -1.21 eV in r²SCAN+rVV10; its class is unchecked against measurements", "r²SCAN+rVV10": -0.71, "rev-vdW-DF2": -0.63, "RPBE-D3": -0.7, "HSE06-D3": -0.79, "ωB97M-V": -0.82}], "agreement": {"margin": 0.05, "all methods": {"on_each_member's_sign": {"agree": 3, "disagree": 0}, "on_each_pair's_order": {"agree": 0, "disagree": 0, "too_close_to_tell": 3}}, "rev-vdW-DF2 against r²SCAN+rVV10": {"on_each_member's_sign": {"agree": 3, "disagree": 0}, "on_each_pair's_order": {"agree": 0, "disagree": 0, "too_close_to_tell": 3}, "mean_difference": 0.147, "mean_absolute_difference_as_percent_of_the_mean_size": 20.8, "mean_absolute_difference_in_changes_between_members_as_percent_of_their_mean_size": null}, "RPBE-D3 against r²SCAN+rVV10": {"on_each_member's_sign": {"agree": 3, "disagree": 0}, "on_each_pair's_order": {"agree": 0, "disagree": 0, "too_close_to_tell": 3}, "mean_difference": 0.183, "mean_absolute_difference_as_percent_of_the_mean_size": 25.9, "mean_absolute_difference_in_changes_between_members_as_percent_of_their_mean_size": null}, "HSE06-D3 against r²SCAN+rVV10": {"on_each_member's_sign": {"agree": 3, "disagree": 0}, "on_each_pair's_order": {"agree": 0, "disagree": 0, "too_close_to_tell": 3}, "mean_difference": 0.0267, "mean_absolute_difference_as_percent_of_the_mean_size": 12.3, "mean_absolute_difference_in_changes_between_members_as_percent_of_their_mean_size": null}, "ωB97M-V against r²SCAN+rVV10": {"on_each_member's_sign": {"agree": 3, "disagree": 0}, "on_each_pair's_order": {"agree": 0, "disagree": 0, "too_close_to_tell": 3}, "mean_difference": -0.09, "mean_absolute_difference_as_percent_of_the_mean_size": 12.7, "mean_absolute_difference_in_changes_between_members_as_percent_of_their_mean_size": null}}}]}